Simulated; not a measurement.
{"series": "Adsorption of Si2H6 on NHx-ended nitrides", "what_changes": "the nitride", "about": "These values are gathered from the members' own records, and the series may have further members that aren't given here. A pair of members is compared in the methods that have both. The methods disagree on it if two put it in opposite orders, each by more than any stated margin, and it's otherwise too close to tell if one is within that margin. Signs are counted likewise. A percentage is null where the mean size is within the margin. Agreement between methods doesn't show that they're right.", "quantities": [{"quantity": "adsorption energy, in eV", "methods_and_checks": ["Plane-wave PAW DFT, with one adsorbate in a periodic slab's cell. A learned potential proposed the poses, r²SCAN+rVV10 relaxed the best, and the other functionals took its lowest structure, which they relaxed again on metals and left as it was elsewhere, so another form may be lower in them. Each value is for the lowest structure found in which the adsorbate stays whole, counted from the clean slab and the free adsorbate, and is negative for binding. A member that reacted in every start, or in effect in its lowest structure, is missing. Reactions weren't searched for and no barrier was calculated, so a member with no remark on a lower product may be only metastable too. Members can also differ in their cell, as each one's coverage shows, and unlike surfaces in their slab's thickness and in how fully they're ended."], "members": [{"member": "AlN(0001), with NH₂ on three in four of the top Al atoms and NH₃ on the rest", "note": "1.0 per nm²; no bond to the surface; its class is unchecked against measurements", "r²SCAN+rVV10": -0.33, "rev-vdW-DF2": -0.3, "RPBE-D3": -0.33, "HSE06-D3": -0.4, "ωB97M-V": -0.38}, {"member": "β-Si₃N₄(0001) with 6.0 NH₂ and 6.0 NH per nm²", "note": "0.7 per nm²; no bond to the surface; its class is unchecked against measurements", "r²SCAN+rVV10": -0.34, "rev-vdW-DF2": -0.26, "RPBE-D3": -0.34, "HSE06-D3": -0.44, "ωB97M-V": -0.42}, {"member": "TiN(111), with a full layer of NH in the places of the next N", "note": "1.1 per nm²; no bond to the surface; its class is unchecked against measurements", "r²SCAN+rVV10": -0.31, "rev-vdW-DF2": -0.29, "vdW-DF2": -0.31}, {"member": "GaN(0001), with NH₂ on three in four of the top Ga atoms and NH₃ on the rest", "note": "1.0 per nm²; no bond to the surface; its class is unchecked against measurements", "r²SCAN+rVV10": -0.33, "rev-vdW-DF2": -0.28, "RPBE-D3": -0.31, "HSE06-D3": -0.39, "ωB97M-V": -0.38}, {"member": "θ-TaN(0001), with a full layer of NH in the places of the next N", "note": "1.1 per nm²; no bond to the surface; its class is unchecked against measurements", "r²SCAN+rVV10": -0.32, "rev-vdW-DF2": -0.29, "vdW-DF2": -0.31}], "agreement": {"margin": 0.05, "all methods": {"on_each_member's_sign": {"agree": 5, "disagree": 0}, "on_each_pair's_order": {"agree": 0, "disagree": 0, "too_close_to_tell": 10}}, "rev-vdW-DF2 against r²SCAN+rVV10": {"on_each_member's_sign": {"agree": 5, "disagree": 0}, "on_each_pair's_order": {"agree": 0, "disagree": 0, "too_close_to_tell": 10}, "mean_difference": 0.042, "mean_absolute_difference_as_percent_of_the_mean_size": 12.9, "mean_absolute_difference_in_changes_between_members_as_percent_of_their_mean_size": null}, "RPBE-D3 against r²SCAN+rVV10": {"on_each_member's_sign": {"agree": 3, "disagree": 0}, "on_each_pair's_order": {"agree": 0, "disagree": 0, "too_close_to_tell": 3}, "mean_difference": 0.00667, "mean_absolute_difference_as_percent_of_the_mean_size": 2.0, "mean_absolute_difference_in_changes_between_members_as_percent_of_their_mean_size": null}, "HSE06-D3 against r²SCAN+rVV10": {"on_each_member's_sign": {"agree": 3, "disagree": 0}, "on_each_pair's_order": {"agree": 0, "disagree": 0, "too_close_to_tell": 3}, "mean_difference": -0.0767, "mean_absolute_difference_as_percent_of_the_mean_size": 23.0, "mean_absolute_difference_in_changes_between_members_as_percent_of_their_mean_size": null}, "ωB97M-V against r²SCAN+rVV10": {"on_each_member's_sign": {"agree": 3, "disagree": 0}, "on_each_pair's_order": {"agree": 0, "disagree": 0, "too_close_to_tell": 3}, "mean_difference": -0.06, "mean_absolute_difference_as_percent_of_the_mean_size": 18.0, "mean_absolute_difference_in_changes_between_members_as_percent_of_their_mean_size": null}, "vdW-DF2 against r²SCAN+rVV10": {"on_each_member's_sign": {"agree": 2, "disagree": 0}, "on_each_pair's_order": {"agree": 0, "disagree": 0, "too_close_to_tell": 1}, "mean_difference": 0.005, "mean_absolute_difference_as_percent_of_the_mean_size": 1.6, "mean_absolute_difference_in_changes_between_members_as_percent_of_their_mean_size": null}}}]}